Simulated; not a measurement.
{"formula": "CmIr3P", "space_group": "I4mm", "property": "plasma frequency and Fermi velocity", "method": {"name": "r²SCAN", "program": "The DFT code and BoltzTraP2 26.3.1", "known_error": "In our tests on 28 metals, its plasma frequencies missed the measured ones by 13% in the median and were mostly too high, most of all in the magnets Fe and FeSn, at 1.7 and 2.6 times the measured."}, "notes": ["BoltzTraP2 interpolated the bands from 264 irreducible k-points. The sums over the Fermi surface are at 300 K, without spin–orbit coupling. The plasma frequency is Drude's, unscreened. All electrons are taken to have one mean free path λ, which isn't calculated. Correlations that make electrons heavier are left out.", "In reality an actinide's 5f bands are much changed by spin–orbit coupling and by correlation, which are left out, so these figures are only a rough guide wherever those bands reach the Fermi level.", "These are the figures of the magnetic order that is given, and can change much with that order.", "The remaining notes are on the crystal's structure and ground state.", "Nearly all the compounds of Cm from which the hull is built are copies of like elements' compounds, so a missing competing phase is likelier than usual.", "r²SCAN can choose the wrong magnetic order in a metal."], "caution": "The crystal's structure or ground state is in some doubt; see the notes after the results.", "structure": {"cell": {"a": 3.996, "c": 10.562}, "sites": [["Cm", "2a", 0, 0, 0], ["Ir", "2a", 0, 0, 0.4194], ["Ir", "4b", 0, 0.5, 0.2452], ["P", "2a", 0, 0, 0.6308]], "relaxed_in": "r²SCAN", "starting_structure": "a guess, made by putting other elements into another crystal's structure, with its cell estimated from like compounds, by learned potentials and a fit to DFT's volumes"}, "values": {"plasma_frequency_eV": 3.45, "rms_fermi_velocity_1e5_m_per_s": 3.77, "resistivity_times_mean_free_path_1e-16_ohm_m2": 16.9, "lowest_plasma_frequency_eV": 2.7, "highest_plasma_frequency_eV": 3.77, "resistivity_times_mean_free_path_along_best_axis_1e-16_ohm_m2": 14.2, "resistivity_times_mean_free_path_along_worst_axis_1e-16_ohm_m2": 27.0, "spin_polarisation_of_current_percent": 7}, "ground_state": {"method": "r²SCAN", "program": "dft", "energy_above_hull_meV_per_atom": 0, "magnetic_order": "ferromagnetic", "kind_of_order_is_decided_in_this_method": false}, "notes_on_the_results": {"notes": ["The plasma frequency is 3.77 eV in the ab plane and 2.70 along c, with a root mean square of 3.45.", "The resistivity times λ is 14.2 × 10⁻¹⁶ Ω m² in the ab plane and 27.0 along c, with a harmonic mean of 16.9.", "The mean plasma frequency is 2.53 eV for the majority spin and 2.35 eV for the minority spin, which add in squares. In these sums the two spins have 0.36 and 0.18 states per eV and atom, with root-mean-square velocities of 3.38 and 4.44 × 10⁵ m/s. With one relaxation time, the current's spin polarisation is 7%, in favour of the majority spin.", "The remaining notes are on the crystal's structure and ground state.", "The magnetic order is undecided, since the lowest states are too close to rank with confidence."]}, "run_times": {"this_property": ["r²SCAN single point with band energies (5 atoms, 1,176 k-points, bands at 89 k-points, spin-polarised): 49 s on 4 vCPUs (AMD EPYC).", "r²SCAN single point with band energies, 2 runs (5 atoms, 1,176 k-points, spin-polarised): 25 s (bands at 264 k-points) and 49 s (bands at 320 k-points) on 16 vCPUs.", "BoltzTraP2, band interpolation and Boltzmann transport, 2 runs (5 atoms): 6 s (11 bands, 264 irreducible k-points) and 8 s (12 bands, 89 irreducible k-points) on 4 vCPUs (AMD EPYC).", "Together these used 24 vCPU-minutes."]}}